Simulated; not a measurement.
{"formula": "Ti4Rh15Sn", "space_group": "P4/mmm", "property": "orbital make-up of the electronic states", "method": {"name": "r²SCAN, with Löwdin's projections of the states", "program": "our DFT code", "known_error": "In our tests on 61 crystals, our DFT code and VASP agreed within 0.05 eV on a centre and 1 point on a share nine times in ten, but another choice of orbitals often changes a share by 10 to 60% of itself, and typically moves a centre by 0.1 eV, or by 0.3 for an early metal's d and 0.7 for a metal's p."}, "notes": ["Our DFT code projects the states on free atoms' orbitals, made orthogonal by Löwdin's method, and our own script averages over energy, so counts and shares are approximate.", "A shell's centre is the mean energy of the middle 80% of its filled states, over all its element's atoms, and its marks are the means around their 10% and 90% points. Its count includes its share of the bonds, so a formally empty shell has one too.", "Energies are from the Fermi level, and states are counted down to −12 eV, or −17 for Ti 3d, Sn 5s and Sn 5p. A shell may have gaps between its marks, so its centre is a mean and needn't be a level. Weight in a distant band can pull a mark far out, and the centre too.", "Densities of states are of both spins, and are converged to about 5%, except beside narrow peaks and in dips. Those at the Fermi level are averaged over about 0.1 eV, so beside a steep edge they take in its tail.", "The rest of the states lies in shells that aren't named, such as most elements' outer s, or in no orbital, as between the atoms. Most metals' empty p shells aren't projected on, so their neighbours' counts and shares take in part of that weight.", "These states are calculated without spin–orbit coupling, which would split Sn 5p."], "values": {"filled_shells": {"Ti 3d": {"electrons_per_atom": 2.7, "centre_eV": -2.38, "lower_mark_eV": -4.8, "upper_mark_eV": -0.4}, "Rh 4d": {"electrons_per_atom": 8.2, "centre_eV": -2.78, "lower_mark_eV": -4.9, "upper_mark_eV": -0.8}, "Sn 5s": {"electrons_per_atom": 1.4, "centre_eV": -8.04, "lower_mark_eV": -9.9, "upper_mark_eV": -1.0}, "Sn 5p": {"electrons_per_atom": 2.5, "centre_eV": -4.39, "lower_mark_eV": -6.1, "upper_mark_eV": -1.5}}, "states_at_the_fermi_level_per_eV_per_atom": 0.85, "mean_states_per_eV_per_atom_in_ranges_from_the_fermi_level": {"−1.5 to 0 eV": 1.29, "−0.3 to 0 eV": 0.99, "0 to 0.3 eV": 0.66, "0 to 1.5 eV": 0.53}, "shares_at_the_fermi_level_percent": {"Rh 4d": 63, "Ti 3d": 18, "Sn 5p": 1, "Sn 5s": 1, "the rest": 17}, "states_at_the_fermi_level_per_eV_per_atom_of_its_element": {"Ti 3d": 0.76, "Rh 4d": 0.71, "Sn 5s": 0.1, "Sn 5p": 0.2}}, "structure": {"cell": {"a": 3.842, "c": 19.215}, "sites": [["Ti", "2g", 0, 0, 0.2018], ["Ti", "2g", 0, 0, 0.4011], ["Rh", "1c", 0.5, 0.5, 0], ["Rh", "2e", 0, 0.5, 0.5], ["Rh", "2h", 0.5, 0.5, 0.2038], ["Rh", "2h", 0.5, 0.5, 0.401], ["Rh", "4i", 0, 0.5, 0.1062], ["Rh", "4i", 0, 0.5, 0.3025], ["Sn", "1a", 0, 0, 0]], "relaxed_in": "r²SCAN", "starting_structure": "a guess, made by putting other elements into another crystal's structure, and relaxing or resizing it with learned potentials"}, "ground_state": {"method": "r²SCAN", "program": "our DFT code", "energy_above_hull_meV_per_atom": 2, "magnetic_order": "none"}, "notes_on_the_results": {"notes": ["Within 1.5 eV of the Fermi level the density of states, per eV and atom and averaged over about 0.1 eV, is highest (1.91) at −1.05 eV. Within 1.5 eV of the Fermi level it is lowest (0.24) at +1.30 eV."]}, "run_times": {"this_property": ["Our DFT code, r²SCAN single point with density of states (20 atoms, 243 k-points, 1,156-point k-mesh for the density of states): 76 s on 16 vCPUs (Intel Xeon)."]}}